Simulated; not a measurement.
{"formula": "Ra2CaTe3", "space_group": "P-3m1", "property": "orbital make-up of the electronic states", "method": {"name": "r²SCAN+rVV10, with Löwdin's projections of the states", "program": "our DFT code", "known_error": "In our tests on 61 crystals, our DFT code and VASP agreed within 0.05 eV on a centre and 1 point on a share nine times in ten, but another choice of orbitals often changes a share by 10 to 60% of itself, and typically moves a centre by 0.1 eV, or by 0.3 for an early metal's d and 0.7 for a metal's p."}, "notes": ["Our DFT code projects the states on free atoms' orbitals, made orthogonal by Löwdin's method, and our own script averages over energy, so counts and shares are approximate.", "A shell's centre is the mean energy of the middle 80% of its filled states, over all its element's atoms, and its marks are the means around their 10% and 90% points. Its count includes its share of the bonds, so a formally empty shell has one too.", "Energies are from the valence-band top, and states are counted down to −17 eV. A shell may have gaps between its marks, so its centre is a mean and needn't be a level. Weight in a distant band can pull a mark far out, and the centre too.", "The shares of the highest filled and the lowest empty state are means over any states that are degenerate with them. Those within 0.3 eV can differ, since a flatter band nearby can outweigh that state.", "The rest of the states lies in shells that aren't named, such as most elements' outer s, or in no orbital, as between the atoms. Most metals' empty p shells aren't projected on, so their neighbours' counts and shares take in part of that weight.", "The empty d shells of Ra and Ca are projected on for the shares, and not for the counts.", "The d shells of Ra and Ca are wide enough to take in part of the neighbours' states, so their weight in the filled states can be too high.", "These states are calculated without spin–orbit coupling, which would split Te 5p.", "The remaining notes are on the crystal's structure and ground state.", "Nearly all the compounds of Ra from which the hull is built are copies of like elements' compounds, so a missing competing phase is likelier than usual.", "The gap in r²SCAN+rVV10 is typically 20 to 30% too narrow, by our tests.", "With spin–orbit coupling a gap in r²SCAN+rVV10 is usually too narrow, so it needn't be nearer the real one than the gap without."], "structure": {"cell": {"a": 4.883, "c": 12.071}, "sites": [["Ra", "2d", "1/3", "2/3", 0.3198], ["Ca", "1a", 0, 0, 0], ["Te", "1b", 0, 0, 0.5], ["Te", "2d", "1/3", "2/3", 0.861]], "relaxed_in": "r²SCAN+rVV10", "starting_structure": "a guess, made by putting other elements into another crystal's structure, with its cell estimated from like compounds, by learned potentials and a fit to DFT's volumes"}, "values": {"filled_shells": {"Te 5s": {"electrons_per_atom": 1.9, "centre_eV": -9.48, "lower_mark_eV": -11.0, "upper_mark_eV": -9.0}, "Te 5p": {"electrons_per_atom": 5.4, "centre_eV": -1.12, "lower_mark_eV": -2.1, "upper_mark_eV": -0.5}}, "shares_within_0.3_eV_of_the_valence_band_top_percent": {"Te 5p": 89, "Ra 6d": 7, "Ca 3d": 1, "the rest": 3}, "shares_within_0.3_eV_of_the_conduction_band_bottom_percent": {"Ra 6d": 75, "Ca 3d": 18, "Te 5p": 3, "the rest": 3}, "shares_of_the_highest_filled_state_percent": {"Te 5p": 96, "the rest": 3}, "shares_of_the_lowest_empty_state_percent": {"Ra 6d": 78, "Ca 3d": 19, "Te 5p": 1, "the rest": 3}}, "ground_state": {"method": "r²SCAN+rVV10", "program": "our DFT code", "energy_above_hull_meV_per_atom": 39, "magnetic_order": "none"}, "run_times": {"this_property": ["Our DFT code, r²SCAN+rVV10 single point with density of states, 2 runs (6 atoms, 108 k-points, 845-point k-mesh for the density of states): 16 to 19 s each on 16 vCPUs (Intel Xeon).", "Of these, the runs added for the analysis of the shells (methods run: r²SCAN+rVV10) used 4.3 vCPU-minutes.", "Of these, the runs added for the analysis of the band edges (methods run: r²SCAN+rVV10) used 5.1 vCPU-minutes.", "A calculation may also rest on runs that weren't added for it."]}}